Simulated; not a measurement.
{"material": "Pnma MoO₃(100) on P4₂/nmc HfO₂(100)", "family": "junctions of semiconductors and insulators", "design": {"substrate": "HfO2 P4_2/nmc", "film": "MoO3", "fit": 1}, "method": "One abrupt interface between two stoichiometric slabs in vacuum, at 0 K, with the film strained to the substrate. Indices are on the axes of each space group's standard setting. Each crystal was relaxed beforehand in r²SCAN+rVV10 in VASP. The learned potential PET-MAD ranked its faces and endings, and with D3 chose the arrangement, and but for magnetic metals and some other magnets set the film's thinning and inner displacements and each slab's far face, which DFT holds as they are. r²SCAN+rVV10 in our DFT code (PAW, 480 eV, dipole correction) relaxed up to 6 Å on each side of the interface, and the same atoms of each slab alone, for up to three pairs of endings. The values are those of the pair with the highest work of separation less the cost of its two cuts, which is the potential's less what the bare slabs gain in DFT. Band edges are those of the unstrained bulk crystals in HSE06, plus any spin–orbit shift from r²SCAN in VASP, lined up by the atoms' potentials in each slab's middle, and followed to the interface along any field there.", "check_against_measurements": {"summary": "The valence offsets were compared with published measurements on 103 pairs, whatever face was measured, and the conduction offsets on 40, many of them derived from measured gaps. They were 0.91 and 0.93 eV off (root mean square). Half of the valence offsets were within 0.38 eV, but 19 missed by over 1 eV, and the worst by 3.9 eV. Sorted afterwards, those with a face that is said to be made neutral by a partly filled plane, or with a warning of a field, did no better than predicting no change, and those with a gap of over 6 eV were about 1.2 eV off. The work and the dipole are unchecked. About a fifth of the library was added after this comparison: most of its magnets, ordered alloys and semimetals, every crystal of over 24 atoms, and those with Pr, Nd or a noble gas.", "properties": {"valence offset": {"bar": "missed, with a mean error in a change of 0.92 eV, against a bar of 0.35 and 1.76 for predicting no change", "least_change_taken_as_resolved": "0.95 eV"}, "conduction offset": {"bar": "missed, with a mean error in a change of 0.70 eV, against a bar of 0.35 and 1.42 for predicting no change", "least_change_taken_as_resolved": "0.95 eV"}}}, "warnings": ["Nothing tests how far the two crystals would react in time, or whether this interface could be grown. Other faces, endings or oxygen contents can give very different values."], "caution": "Some of these results are doubtful; see the notes after them.", "substrate": {"formula": "HfO2", "space_group": "P4_2/nmc", "lattice_lengths_A": [3.564, 3.564, 5.152], "face": "(100)", "cells_in_the_ending": 1, "outer_planes_before_relaxing": "HfO₂, HfO₂ at 1.8 Å", "on_the_relaxed_bare_face": "each element's outermost atom lies at a depth of 0.0 Å for O and 0.3 Å for Hf", "hse06_gap_eV": 6.3, "r2scan_rvv10_gap_without_spin_orbit_coupling_eV": 5.16, "spin_orbit_coupling_included": true, "bare_ionisation_energy_eV": 7.18, "bare_electron_affinity_eV": 0.88}, "film": {"formula": "MoO3", "space_group": "Pnma", "lattice_lengths_A": [13.616, 3.687, 3.901], "face": "(100)", "cells_in_the_ending": 1, "outer_planes_before_relaxing": "O, MoO at 1.8 Å, O at 2.2 Å", "on_the_relaxed_bare_face": "each element's outermost atom lies at a depth of 0.0 Å for O and 1.7 Å for Mo", "note": "The lattice lengths are the unstrained crystal's, and the bare levels the strained film's.", "hse06_gap_eV": 3.2, "r2scan_rvv10_gap_without_spin_orbit_coupling_eV": 2.25, "spin_orbit_coupling_included": true, "bare_ionisation_energy_eV": 9.57, "bare_electron_affinity_eV": 6.37}, "fit": "4 cells of MoO₃(100) on 3 of HfO₂(100), with [010] along [010], in 55.1 Å² and 195 atoms; the film is strained by −0.9% and −3.3% in the plane and +3.4% along its normal", "values": {"valence_offset_eV": -1.78, "conduction_offset_eV": -4.89, "work_of_separation_J_per_m2": 0.66, "shortest_distance_across_A": 2.23, "interface_dipole_eV": 0.6, "alignment": "staggered (type II), with the lower conduction edge in MoO₃ and the higher valence edge in HfO₂"}, "standard_errors": {}, "definitions": {"valence_offset_eV": "The film's valence edge less the substrate's.", "conduction_offset_eV": "The film's conduction edge less the substrate's.", "work_of_separation_J_per_m2": "The energy to part the interface into two relaxed slabs, with the film still strained.", "shortest_distance_across_A": "The shortest distance between an atom of the substrate and one of the film.", "interface_dipole_eV": "How far joining raises the film's levels against the substrate's, from where a common vacuum level puts them."}, "search": ["the learned potential PET-MAD, with D3's dispersion, relaxed 32 placings, and has a work of separation of 0.94 J/m² for this one", "HfO₂ ends, before relaxing and in one cell of its face, in HfO₂, HfO₂ at 1.8 Å", "MoO₃ ends, before relaxing and in one cell of its face, in O, MoO at 1.8 Å, O at 2.2 Å"], "other_endings": [], "bonding": "shortest distance across 2.23 Å (O–Hf, the film's atom first); contacts within 1.17 times their covalent radii and 0.7 Å of both atoms' shortest: O–Hf 5.4 per nm² at 2.23–2.42 Å", "structure": {"cell_A": [[3.564, 0.0, 0.0], [0.0, 15.457, 0.0], [0.0, 0.0, 53.76]], "symbols": "Hf O O Hf O O Hf O O Hf O O Hf O O Hf O O Hf O O Hf O O Hf O O Hf O O Hf O O Hf O O Hf O O Hf O O Hf O O Hf O O Hf O O Hf O O Hf O O Hf O O Hf O O Hf O O Hf O O Hf O O Hf O O Hf O O Hf O O Hf O O Hf O O Hf O O Hf O O Hf O O Hf O O O Mo O O O O Mo O O Mo O O O O Mo O O Mo O O O O Mo O O Mo O O O O Mo O O Mo O O O O Mo O O Mo O O O O Mo O O Mo O O O O Mo O O Mo O O O O Mo O O Mo O O O O Mo O O Mo O O O O Mo O O Mo O O O O Mo O O Mo O O O O Mo O", "substrate_atoms": 99, "positions_from_the_learned_potential_A": [[3.56, 2.05, 6.89], [1.78, 0.91, 6.55], [1.78, 3.34, 6.61], [1.78, 14.98, 8.15], [0.0, 0.69, 8.4], [3.56, 3.31, 8.44], [0.0, 2.52, 10.38], [1.78, 1.57, 10.37], [1.78, 4.14, 10.21], [1.78, 0.0, 12.05], [0.0, 1.04, 12.05], [0.0, 3.61, 12.05], [0.0, 2.58, 13.83], [1.78, 1.54, 13.83], [1.78, 4.11, 13.83], [1.78, 0.0, 15.61], [0.0, 1.04, 15.61], [0.0, 3.61, 15.61], [0.0, 2.58, 17.4], [1.78, 1.54, 17.4], [1.78, 4.11, 17.4], [1.78, 0.0, 19.18], [0.0, 1.04, 19.18], [0.0, 3.61, 19.18], [0.0, 2.54, 20.9], [1.78, 1.6, 20.83], [1.78, 4.16, 20.98], [1.78, 15.15, 22.99], [0.0, 0.87, 22.73], [3.56, 3.47, 22.74], [0.0, 2.21, 24.35], [1.78, 1.07, 24.57], [1.78, 3.53, 24.55], [3.56, 7.2, 6.89], [1.78, 6.06, 6.55], [1.78, 8.49, 6.61], [1.78, 4.68, 8.15], [0.0, 5.85, 8.4], [3.56, 8.47, 8.44], [0.0, 7.67, 10.38], [1.78, 6.72, 10.37], [1.78, 9.29, 10.21], [1.78, 5.15, 12.05], [0.0, 6.19, 12.05], [0.0, 8.77, 12.05], [0.0, 7.73, 13.83], [1.78, 6.69, 13.83], [1.78, 9.27, 13.83], [1.78, 5.15, 15.61], [0.0, 6.19, 15.61], [0.0, 8.77, 15.61], [0.0, 7.73, 17.4], [1.78, 6.69, 17.4], [1.78, 9.27, 17.4], [1.78, 5.15, 19.18], [0.0, 6.19, 19.18], [0.0, 8.77, 19.18], [0.0, 7.72, 20.93], [1.78, 6.77, 20.83], [1.78, 9.34, 21.02], [1.78, 4.83, 23.0], [0.0, 6.02, 22.74], [3.56, 8.62, 22.8], [0.0, 7.33, 24.38], [1.78, 6.21, 24.54], [1.78, 8.65, 24.62], [3.56, 12.35, 6.89], [1.78, 11.22, 6.55], [1.78, 13.65, 6.61], [1.78, 9.83, 8.15], [0.0, 11.0, 8.4], [3.56, 13.62, 8.44], [0.0, 12.83, 10.38], [1.78, 11.87, 10.37], [1.78, 14.44, 10.21], [1.78, 10.3, 12.05], [0.0, 11.34, 12.05], [0.0, 13.92, 12.05], [0.0, 12.88, 13.83], [1.78, 11.84, 13.83], [1.78, 14.42, 13.83], [1.78, 10.3, 15.61], [0.0, 11.34, 15.61], [0.0, 13.92, 15.61], [0.0, 12.88, 17.4], [1.78, 11.84, 17.4], [1.78, 14.42, 17.4], [1.78, 10.3, 19.18], [0.0, 11.34, 19.18], [0.0, 13.92, 19.18], [0.0, 12.85, 20.9], [1.78, 11.91, 20.84], [1.78, 14.47, 20.98], [1.78, 9.99, 23.11], [3.56, 11.17, 22.84], [3.56, 13.77, 22.75], [0.0, 12.57, 24.41], [1.78, 11.4, 24.68], [1.78, 13.85, 24.51], [1.78, 5.87, 47.21], [1.79, 5.72, 45.56], [1.79, 3.98, 45.32], [0.0, 6.02, 44.94], [1.78, 2.09, 43.08], [0.0, 4.13, 42.74], [0.01, 2.4, 42.49], [0.01, 2.27, 40.82], [1.79, 4.2, 40.16], [1.79, 4.34, 38.49], [1.78, 2.2, 38.24], [0.0, 4.02, 37.89], [1.78, 4.09, 36.05], [0.0, 5.92, 35.7], [3.56, 3.77, 35.45], [0.0, 3.91, 33.78], [1.78, 5.84, 33.13], [1.78, 5.71, 31.47], [1.78, 3.97, 31.19], [3.56, 5.97, 30.82], [1.78, 2.07, 28.83], [3.56, 4.13, 28.41], [3.56, 2.41, 28.27], [3.56, 2.25, 26.57], [1.78, 2.0, 47.21], [1.79, 1.85, 45.56], [1.79, 0.12, 45.32], [0.0, 2.16, 44.94], [1.78, 13.68, 43.08], [0.0, 0.27, 42.74], [0.01, 14.0, 42.49], [0.01, 13.86, 40.82], [1.79, 0.34, 40.16], [1.79, 0.47, 38.49], [1.78, 13.79, 38.24], [0.0, 0.16, 37.89], [1.78, 0.23, 36.05], [0.0, 2.05, 35.7], [3.56, 15.37, 35.45], [0.0, 0.04, 33.78], [1.78, 1.98, 33.13], [1.78, 1.86, 31.47], [1.78, 0.13, 31.19], [3.56, 2.13, 30.79], [1.78, 13.7, 28.88], [3.56, 0.19, 28.28], [3.56, 13.91, 28.25], [3.56, 13.46, 26.61], [1.78, 13.6, 47.21], [1.79, 13.45, 45.56], [1.79, 11.71, 45.32], [0.0, 13.75, 44.94], [1.78, 9.82, 43.08], [0.0, 11.86, 42.74], [0.01, 10.13, 42.49], [0.01, 10.0, 40.82], [1.79, 11.93, 40.16], [1.79, 12.07, 38.49], [1.78, 9.93, 38.24], [0.0, 11.75, 37.89], [1.78, 11.82, 36.05], [0.0, 13.64, 35.7], [3.56, 11.5, 35.45], [0.0, 11.63, 33.78], [1.78, 13.57, 33.13], [1.78, 13.45, 31.47], [1.78, 11.71, 31.2], [3.56, 13.76, 30.83], [1.78, 9.8, 29.04], [3.56, 11.86, 28.7], [3.56, 10.13, 28.47], [3.56, 9.94, 26.81], [1.78, 9.73, 47.21], [1.79, 9.58, 45.56], [1.79, 7.85, 45.32], [0.0, 9.89, 44.94], [1.78, 5.95, 43.08], [0.0, 8.0, 42.74], [0.01, 6.27, 42.49], [0.01, 6.13, 40.82], [1.79, 8.06, 40.16], [1.79, 8.2, 38.49], [1.78, 6.06, 38.24], [0.0, 7.89, 37.89], [1.78, 7.95, 36.05], [0.0, 9.78, 35.7], [3.56, 7.64, 35.45], [0.0, 7.77, 33.78], [1.78, 9.71, 33.13], [1.78, 9.57, 31.47], [1.78, 7.82, 31.21], [3.56, 9.87, 30.86], [1.78, 5.94, 28.8], [3.56, 8.0, 28.78], [3.56, 6.35, 28.3], [3.56, 6.53, 26.61]], "relaxed_positions_A": [[3.56, 2.05, 6.89], [1.78, 0.91, 6.55], [1.78, 3.34, 6.61], [1.78, 14.98, 8.15], [0.0, 0.69, 8.4], [3.56, 3.31, 8.44], [0.0, 2.52, 10.38], [1.78, 1.57, 10.37], [1.78, 4.14, 10.21], [1.78, 0.0, 12.05], [0.0, 1.04, 12.05], [0.0, 3.61, 12.05], [0.0, 2.58, 13.83], [1.78, 1.54, 13.83], [1.78, 4.11, 13.83], [1.78, 0.0, 15.61], [0.0, 1.04, 15.61], [0.0, 3.61, 15.61], [0.0, 2.58, 17.4], [1.78, 1.54, 17.4], [1.78, 4.11, 17.4], [1.78, 0.0, 19.18], [0.0, 1.04, 19.18], [0.0, 3.61, 19.18], [-0.0, 2.52, 20.87], [1.78, 1.56, 20.87], [1.78, 4.13, 20.98], [1.78, 15.11, 22.97], [-0.0, 0.81, 22.76], [3.56, 3.42, 22.75], [-0.0, 2.17, 24.34], [1.78, 1.03, 24.59], [1.78, 3.48, 24.57], [3.56, 7.2, 6.89], [1.78, 6.06, 6.55], [1.78, 8.49, 6.61], [1.78, 4.68, 8.15], [0.0, 5.85, 8.4], [3.56, 8.47, 8.44], [0.0, 7.67, 10.38], [1.78, 6.72, 10.37], [1.78, 9.29, 10.21], [1.78, 5.15, 12.05], [0.0, 6.19, 12.05], [0.0, 8.77, 12.05], [0.0, 7.73, 13.83], [1.78, 6.69, 13.83], [1.78, 9.27, 13.83], [1.78, 5.15, 15.61], [0.0, 6.19, 15.61], [0.0, 8.77, 15.61], [0.0, 7.73, 17.4], [1.78, 6.69, 17.4], [1.78, 9.27, 17.4], [1.78, 5.15, 19.18], [0.0, 6.19, 19.18], [0.0, 8.77, 19.18], [-0.0, 7.7, 20.9], [1.78, 6.73, 20.87], [1.78, 9.31, 21.04], [1.78, 4.78, 22.98], [-0.0, 5.96, 22.76], [3.56, 8.56, 22.81], [-0.0, 7.27, 24.37], [1.78, 6.16, 24.56], [1.78, 8.6, 24.65], [3.56, 12.35, 6.89], [1.78, 11.22, 6.55], [1.78, 13.65, 6.61], [1.78, 9.83, 8.15], [0.0, 11.0, 8.4], [3.56, 13.62, 8.44], [0.0, 12.83, 10.38], [1.78, 11.87, 10.37], [1.78, 14.44, 10.21], [1.78, 10.3, 12.05], [0.0, 11.34, 12.05], [0.0, 13.92, 12.05], [0.0, 12.88, 13.83], [1.78, 11.84, 13.83], [1.78, 14.42, 13.83], [1.78, 10.3, 15.61], [0.0, 11.34, 15.61], [0.0, 13.92, 15.61], [0.0, 12.88, 17.4], [1.78, 11.84, 17.4], [1.78, 14.42, 17.4], [1.78, 10.3, 19.18], [0.0, 11.34, 19.18], [0.0, 13.92, 19.18], [-0.0, 12.83, 20.88], [1.78, 11.87, 20.88], [1.78, 14.44, 20.98], [1.78, 9.94, 23.09], [3.56, 11.1, 22.87], [3.56, 13.71, 22.76], [-0.0, 12.52, 24.39], [1.78, 11.38, 24.7], [1.78, 13.82, 24.54], [1.79, 5.88, 47.07], [1.79, 5.73, 45.42], [1.79, 3.99, 45.18], [0.0, 6.03, 44.81], [1.79, 2.1, 42.94], [0.0, 4.14, 42.6], [0.01, 2.41, 42.35], [0.01, 2.28, 40.68], [1.79, 4.21, 40.02], [1.79, 4.35, 38.35], [1.78, 2.21, 38.1], [0.0, 4.03, 37.75], [1.78, 4.1, 35.91], [0.0, 5.93, 35.56], [3.56, 3.78, 35.31], [0.0, 3.92, 33.64], [1.78, 5.85, 32.99], [1.78, 5.71, 31.32], [1.78, 3.97, 31.08], [3.56, 5.99, 30.71], [1.78, 2.11, 28.87], [3.56, 4.13, 28.39], [3.56, 2.35, 28.26], [3.56, 2.22, 26.57], [1.79, 2.02, 47.07], [1.79, 1.86, 45.42], [1.79, 0.13, 45.18], [0.0, 2.17, 44.81], [1.79, 13.69, 42.94], [0.0, 0.28, 42.6], [0.01, 14.01, 42.35], [0.01, 13.87, 40.68], [1.79, 0.35, 40.02], [1.79, 0.48, 38.35], [1.78, 13.8, 38.1], [0.0, 0.17, 37.75], [1.78, 0.24, 35.91], [0.0, 2.06, 35.56], [3.56, 15.38, 35.31], [0.0, 0.05, 33.64], [1.78, 1.99, 32.99], [1.78, 1.85, 31.32], [1.78, 0.12, 31.07], [3.56, 2.14, 30.68], [1.78, 13.71, 28.88], [3.56, 0.21, 28.32], [3.56, 13.89, 28.25], [3.56, 13.54, 26.59], [1.79, 13.61, 47.07], [1.79, 13.46, 45.42], [1.79, 11.72, 45.18], [0.0, 13.76, 44.81], [1.79, 9.83, 42.94], [0.0, 11.87, 42.6], [0.01, 10.14, 42.35], [0.01, 10.01, 40.68], [1.79, 11.94, 40.02], [1.79, 12.08, 38.35], [1.78, 9.94, 38.1], [0.0, 11.76, 37.75], [1.78, 11.83, 35.91], [0.0, 13.65, 35.56], [3.56, 11.51, 35.31], [0.0, 11.64, 33.64], [1.78, 13.58, 32.99], [1.78, 13.44, 31.32], [1.78, 11.71, 31.09], [3.56, 13.75, 30.7], [1.78, 9.82, 28.95], [3.56, 11.82, 28.59], [3.56, 10.07, 28.33], [3.56, 9.94, 26.66], [1.79, 9.74, 47.07], [1.79, 9.59, 45.42], [1.79, 7.86, 45.18], [0.0, 9.9, 44.81], [1.79, 5.96, 42.94], [0.0, 8.01, 42.6], [0.01, 6.28, 42.35], [0.01, 6.14, 40.68], [1.79, 8.07, 40.02], [1.79, 8.21, 38.35], [1.78, 6.07, 38.1], [0.0, 7.9, 37.75], [1.78, 7.96, 35.91], [0.0, 9.79, 35.56], [3.56, 7.65, 35.31], [0.0, 7.78, 33.64], [1.78, 9.72, 32.99], [1.78, 9.56, 31.33], [1.78, 7.82, 31.09], [3.56, 9.88, 30.76], [1.78, 5.96, 28.86], [3.56, 7.98, 28.63], [3.56, 6.25, 28.27], [3.56, 6.37, 26.58]], "largest_force_eV_per_A": 0.052}, "notes_on_the_results": {"warnings": ["The slab of HfO₂ carries a field, by which its levels are put 0.23 eV higher at the interface than in its middle. The values are less sure for that.", "The joined cell has next to no gap in r²SCAN, so the offsets depend on how the states there are filled."]}, "run_times": ["structure search with the learned potential PET-MAD and D3 (195 atoms): 574 s on 16 vCPUs (AMD EPYC).", "r²SCAN+rVV10 potentials and edges of a bulk crystal in our DFT code, 2 runs (6 to 16 atoms): 4 to 6 s each on 16 vCPUs (AMD EPYC).", "HSE06 band edges of a bulk crystal in our DFT code, 2 runs (6 to 16 atoms): 7 to 13 s each on 16 vCPUs (AMD EPYC, Intel Xeon).", "r²SCAN+rVV10 relaxation of a slab in our DFT code, 3 runs (96 to 195 atoms): 208 to 2,143 s each on 16 vCPUs (AMD EPYC, Intel Xeon).", "r²SCAN+rVV10 single point of a slab in our DFT code, 3 runs (96 to 195 atoms): 69 to 349 s each on 16 vCPUs (AMD EPYC, Intel Xeon)."]}